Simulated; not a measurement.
{"series": "On InF₃(01-12), one In atom takes one NMe₃ after another", "what_changes": "their number", "about": "These values are gathered from the members' own records, and the series may have further members that aren't given here. A pair of members is compared in the methods that have both. The methods disagree on it if two put it in opposite orders, each by more than any stated margin, and it's otherwise too close to tell if one is within that margin. Signs are counted likewise. A percentage is null where the mean size is within the margin. Agreement between methods doesn't show that they're right.", "quantities": [{"quantity": "the energy to take up the last ligand, in eV", "methods_and_checks": ["A model of a step in thermal atomic layer etching. Materials and reagents are varied systematically, so this pair needn't be a known or workable etch. Each value is the energy of its equation's right side less the left, so a large positive one is a very unfavourable step. What isn't in square brackets is a gas. Each gas is the one written molecule, though some would condense or form dimers, as those of Al and Ga do strongly. Plane-wave PAW DFT, with no zero-point terms. Learned potentials proposed the structures, r²SCAN+rVV10 converged them, and any other method is a single point on those. RPBE has no dispersion term, so can put a state that dispersion binds, as it does a large adsorbed molecule, far too high. This sort of step hasn't been checked against measurements on surfaces. With two or more ligands on the atom, one search alone can miss a far lower form. "], "members": [{"member": "1", "note": "[surface] + NMe₃ → [In with 1 NMe₃]. With 1 NMe₃, 1 of the surface's own F has gone to a new site, and that state's energy includes this, on which the methods can differ much. NMe₃ is trimethylamine.", "r²SCAN+rVV10": -1.23, "HSE06-D3(BJ)": -1.16, "rev-vdW-DF2": -1.14, "RPBE": -0.25, "ωB97M-V": -1.2}, {"member": "2", "note": "[In with 1 NMe₃] + NMe₃ → [In with 2 NMe₃]. With 1 NMe₃, 1 of the surface's own F has gone to a new site, and that state's energy includes this, on which the methods can differ much. With 2 NMe₃, the In atom has moved 4.3 Å from its site, and is already partly removed. NMe₃ is trimethylamine. By a learned potential, the surface with 2 NMe₃ on its In atom is metastable by about 1.5 eV.", "r²SCAN+rVV10": 0.2, "HSE06-D3(BJ)": 0.45, "rev-vdW-DF2": 0.34, "RPBE": 1.04, "ωB97M-V": 0.2}], "agreement": {"margin": 0.03, "all methods but RPBE": {"on_each_member's_sign": {"agree": 2, "disagree": 0}, "on_each_pair's_order": {"agree": 1, "disagree": 0}}, "all methods": {"on_each_member's_sign": {"agree": 2, "disagree": 0}, "on_each_pair's_order": {"agree": 1, "disagree": 0}}, "HSE06-D3(BJ) against r²SCAN+rVV10": {"on_each_member's_sign": {"agree": 2, "disagree": 0}, "on_each_pair's_order": {"agree": 1, "disagree": 0}, "mean_difference": 0.16, "mean_absolute_difference_as_percent_of_the_mean_size": 22.4, "mean_absolute_difference_in_changes_between_members_as_percent_of_their_mean_size": 12.6}, "rev-vdW-DF2 against r²SCAN+rVV10": {"on_each_member's_sign": {"agree": 2, "disagree": 0}, "on_each_pair's_order": {"agree": 1, "disagree": 0}, "mean_difference": 0.115, "mean_absolute_difference_as_percent_of_the_mean_size": 16.1, "mean_absolute_difference_in_changes_between_members_as_percent_of_their_mean_size": 3.5}, "ωB97M-V against r²SCAN+rVV10": {"on_each_member's_sign": {"agree": 2, "disagree": 0}, "on_each_pair's_order": {"agree": 1, "disagree": 0}, "mean_difference": 0.015, "mean_absolute_difference_as_percent_of_the_mean_size": 2.1, "mean_absolute_difference_in_changes_between_members_as_percent_of_their_mean_size": 2.1}, "RPBE against r²SCAN+rVV10": {"on_each_member's_sign": {"agree": 2, "disagree": 0}, "on_each_pair's_order": {"agree": 1, "disagree": 0}, "mean_difference": 0.91, "mean_absolute_difference_as_percent_of_the_mean_size": 127.3, "mean_absolute_difference_in_changes_between_members_as_percent_of_their_mean_size": 9.8}}}, {"quantity": "the energy for the atom to leave with its ligands, in eV", "methods_and_checks": ["A model of a step in thermal atomic layer etching. Materials and reagents are varied systematically, so this pair needn't be a known or workable etch. Each value is the energy of its equation's right side less the left, so a large positive one is a very unfavourable step. What isn't in square brackets is a gas. Each gas is the one written molecule, though some would condense or form dimers, as those of Al and Ga do strongly. Plane-wave PAW DFT, with no zero-point terms. Learned potentials proposed the structures, r²SCAN+rVV10 converged them, and any other method is a single point on those. RPBE has no dispersion term, so can put a state that dispersion binds, as it does a large adsorbed molecule, far too high. This sort of step hasn't been checked against measurements on surfaces. With two or more ligands on the atom, one search alone can miss a far lower form. "], "members": [{"member": "1", "note": "[In with 1 NMe₃] → [vacancy] + InF₃(NMe₃). With 1 NMe₃, 1 of the surface's own F has gone to a new site, and that state's energy includes this, on which the methods can differ much.", "r²SCAN+rVV10": 4.28, "HSE06-D3(BJ)": 3.89, "rev-vdW-DF2": 3.38, "RPBE": 1.54, "ωB97M-V": 4.11}, {"member": "2", "note": "[In with 2 NMe₃] → [vacancy] + InF₃(NMe₃)₂. With 2 NMe₃, the In atom has moved 4.3 Å from its site, and is already partly removed. By a learned potential, the surface with 2 NMe₃ on its In atom is metastable by about 1.5 eV.", "r²SCAN+rVV10": 2.66, "HSE06-D3(BJ)": 2.2, "rev-vdW-DF2": 1.82, "RPBE": -0.2, "ωB97M-V": 2.55}], "agreement": {"margin": 0.03, "all methods but RPBE": {"on_each_member's_sign": {"agree": 2, "disagree": 0}, "on_each_pair's_order": {"agree": 1, "disagree": 0}}, "all methods": {"on_each_member's_sign": {"agree": 1, "disagree": 1}, "on_each_pair's_order": {"agree": 1, "disagree": 0}}, "HSE06-D3(BJ) against r²SCAN+rVV10": {"on_each_member's_sign": {"agree": 2, "disagree": 0}, "on_each_pair's_order": {"agree": 1, "disagree": 0}, "mean_difference": -0.425, "mean_absolute_difference_as_percent_of_the_mean_size": 12.2, "mean_absolute_difference_in_changes_between_members_as_percent_of_their_mean_size": 4.3}, "rev-vdW-DF2 against r²SCAN+rVV10": {"on_each_member's_sign": {"agree": 2, "disagree": 0}, "on_each_pair's_order": {"agree": 1, "disagree": 0}, "mean_difference": -0.87, "mean_absolute_difference_as_percent_of_the_mean_size": 25.1, "mean_absolute_difference_in_changes_between_members_as_percent_of_their_mean_size": 3.7}, "ωB97M-V against r²SCAN+rVV10": {"on_each_member's_sign": {"agree": 2, "disagree": 0}, "on_each_pair's_order": {"agree": 1, "disagree": 0}, "mean_difference": -0.14, "mean_absolute_difference_as_percent_of_the_mean_size": 4.0, "mean_absolute_difference_in_changes_between_members_as_percent_of_their_mean_size": 3.7}, "RPBE against r²SCAN+rVV10": {"on_each_member's_sign": {"agree": 1, "disagree": 1}, "on_each_pair's_order": {"agree": 1, "disagree": 0}, "mean_difference": -2.8, "mean_absolute_difference_as_percent_of_the_mean_size": 80.7, "mean_absolute_difference_in_changes_between_members_as_percent_of_their_mean_size": 7.4}}}, {"quantity": "the energy of the whole removal from this site, in eV", "methods_and_checks": ["A model of a step in thermal atomic layer etching. Materials and reagents are varied systematically, so this pair needn't be a known or workable etch. Each value is the energy of its equation's right side less the left, so a large positive one is a very unfavourable step. What isn't in square brackets is a gas. Each gas is the one written molecule, though some would condense or form dimers, as those of Al and Ga do strongly. Plane-wave PAW DFT, with no zero-point terms. Learned potentials proposed the structures, r²SCAN+rVV10 converged them, and any other method is a single point on those. RPBE has no dispersion term, so can put a state that dispersion binds, as it does a large adsorbed molecule, far too high. This sort of step hasn't been checked against measurements on surfaces. With two or more ligands on the atom, one search alone can miss a far lower form. "], "members": [{"member": "1", "note": "[surface] + NMe₃ → [vacancy] + InF₃(NMe₃).", "r²SCAN+rVV10": 3.05, "HSE06-D3(BJ)": 2.73, "rev-vdW-DF2": 2.24, "RPBE": 1.29, "ωB97M-V": 2.91}, {"member": "2", "note": "[surface] + 2 NMe₃ → [vacancy] + InF₃(NMe₃)₂.", "r²SCAN+rVV10": 1.62, "HSE06-D3(BJ)": 1.49, "rev-vdW-DF2": 1.02, "RPBE": 0.59, "ωB97M-V": 1.54}], "agreement": {"margin": 0.03, "all methods but RPBE": {"on_each_member's_sign": {"agree": 2, "disagree": 0}, "on_each_pair's_order": {"agree": 1, "disagree": 0}}, "all methods": {"on_each_member's_sign": {"agree": 2, "disagree": 0}, "on_each_pair's_order": {"agree": 1, "disagree": 0}}, "HSE06-D3(BJ) against r²SCAN+rVV10": {"on_each_member's_sign": {"agree": 2, "disagree": 0}, "on_each_pair's_order": {"agree": 1, "disagree": 0}, "mean_difference": -0.225, "mean_absolute_difference_as_percent_of_the_mean_size": 9.6, "mean_absolute_difference_in_changes_between_members_as_percent_of_their_mean_size": 13.3}, "rev-vdW-DF2 against r²SCAN+rVV10": {"on_each_member's_sign": {"agree": 2, "disagree": 0}, "on_each_pair's_order": {"agree": 1, "disagree": 0}, "mean_difference": -0.705, "mean_absolute_difference_as_percent_of_the_mean_size": 30.2, "mean_absolute_difference_in_changes_between_members_as_percent_of_their_mean_size": 14.7}, "ωB97M-V against r²SCAN+rVV10": {"on_each_member's_sign": {"agree": 2, "disagree": 0}, "on_each_pair's_order": {"agree": 1, "disagree": 0}, "mean_difference": -0.11, "mean_absolute_difference_as_percent_of_the_mean_size": 4.7, "mean_absolute_difference_in_changes_between_members_as_percent_of_their_mean_size": 4.2}, "RPBE against r²SCAN+rVV10": {"on_each_member's_sign": {"agree": 2, "disagree": 0}, "on_each_pair's_order": {"agree": 1, "disagree": 0}, "mean_difference": -1.4, "mean_absolute_difference_as_percent_of_the_mean_size": 59.7, "mean_absolute_difference_in_changes_between_members_as_percent_of_their_mean_size": 51.0}}}, {"quantity": "the energy of the whole removal from the bulk crystal, in eV", "methods_and_checks": ["A model of a step in thermal atomic layer etching. Materials and reagents are varied systematically, so this pair needn't be a known or workable etch. Each value is the energy of its equation's right side less the left, so a large positive one is a very unfavourable step. What isn't in square brackets is a gas. Each gas is the one written molecule, though some would condense or form dimers, as those of Al and Ga do strongly. Plane-wave PAW DFT, with no zero-point terms. Learned potentials proposed the structures, r²SCAN+rVV10 converged them, and any other method is a single point on those. RPBE has no dispersion term, so can put a state that dispersion binds, as it does a large adsorbed molecule, far too high. This sort of step hasn't been checked against measurements on surfaces. With two or more ligands on the atom, one search alone can miss a far lower form. "], "members": [{"member": "1", "note": "[In's share of the crystal] + NMe₃ → InF₃(NMe₃).", "r²SCAN+rVV10": 1.86, "HSE06-D3(BJ)": 1.65, "rev-vdW-DF2": 1.33, "RPBE": 0.75, "ωB97M-V": 1.74}, {"member": "2", "note": "[In's share of the crystal] + 2 NMe₃ → InF₃(NMe₃)₂.", "r²SCAN+rVV10": 0.43, "HSE06-D3(BJ)": 0.41, "rev-vdW-DF2": 0.11, "RPBE": 0.05, "ωB97M-V": 0.38}], "agreement": {"margin": 0.03, "all methods but RPBE": {"on_each_member's_sign": {"agree": 2, "disagree": 0}, "on_each_pair's_order": {"agree": 1, "disagree": 0}}, "all methods": {"on_each_member's_sign": {"agree": 2, "disagree": 0}, "on_each_pair's_order": {"agree": 1, "disagree": 0}}, "HSE06-D3(BJ) against r²SCAN+rVV10": {"on_each_member's_sign": {"agree": 2, "disagree": 0}, "on_each_pair's_order": {"agree": 1, "disagree": 0}, "mean_difference": -0.115, "mean_absolute_difference_as_percent_of_the_mean_size": 10.0, "mean_absolute_difference_in_changes_between_members_as_percent_of_their_mean_size": 13.3}, "rev-vdW-DF2 against r²SCAN+rVV10": {"on_each_member's_sign": {"agree": 2, "disagree": 0}, "on_each_pair's_order": {"agree": 1, "disagree": 0}, "mean_difference": -0.425, "mean_absolute_difference_as_percent_of_the_mean_size": 37.1, "mean_absolute_difference_in_changes_between_members_as_percent_of_their_mean_size": 14.7}, "ωB97M-V against r²SCAN+rVV10": {"on_each_member's_sign": {"agree": 2, "disagree": 0}, "on_each_pair's_order": {"agree": 1, "disagree": 0}, "mean_difference": -0.085, "mean_absolute_difference_as_percent_of_the_mean_size": 7.4, "mean_absolute_difference_in_changes_between_members_as_percent_of_their_mean_size": 4.9}, "RPBE against r²SCAN+rVV10": {"on_each_member's_sign": {"agree": 2, "disagree": 0}, "on_each_pair's_order": {"agree": 1, "disagree": 0}, "mean_difference": -0.745, "mean_absolute_difference_as_percent_of_the_mean_size": 65.1, "mean_absolute_difference_in_changes_between_members_as_percent_of_their_mean_size": 51.0}}}]}